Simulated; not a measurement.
{"series": "Wet etching by F⁻ with NH₄⁺, with 3 further water molecules: Si–H, with H or GeH₃ on the centre", "what_changes": "the number of GeH₃ groups on the centre", "about": "These values are gathered from the members' own records, and the series may have further members that aren't given here. A pair of members is compared in the methods that have both. The methods disagree on it if two put it in opposite orders, each by more than any stated margin, and it's otherwise too close to tell if one is within that margin. Signs are counted likewise. A percentage is null where the mean size is within the margin. Agreement between methods doesn't show that they're right.", "quantities": [{"quantity": "the free-energy barrier at 25 °C, in kJ/mol, as the largest rise from the separate reactants, their complex or an intermediate", "methods_and_checks": ["Each cluster is a free molecule, whose name gives the bond that breaks after a dash, or as atoms 1 and 2 of its SMILES, and one step's rate isn't a film's etch rate. The functionals' values are def2-TZVPD single points by PySCF 2.15.1, in SMD water unless another continuum is named, on B3LYP-D4's structures, which a learned potential proposed, and with B3LYP-D4's vibrations. Any CCSD(T) is Psi4 1.11's DLPNO, with MP2's correction to the basis limit and ωB97M-V's solvation. The separate reactants are the cluster alone, and the etchant with its waters, each at 1 mol/L but for water, which is pure. Every method's barrier is along the path whose top is the lowest found by ωB97M-V, though it may start from a minimum beside that path, and every method's highest free energy is on that same path, which needn't be the lowest by the other methods. These calculations missed their check against measurements. ωB97M-V's barriers are 13 kJ/mol (17%) off on average for molecules in water, and order 49 of 53 clearly different pairs rightly, but its differences are about as far off as the measured ones are large. Against films' etch rates it's 27 kJ/mol (30%) off for Si, Ge and their compounds, and 44 (54%) too low for metals' oxides. It orders only 24 of 35 clear pairs of films rightly, and wrongly makes nitride faster than silica in dilute HF, and Ge slower than Si in H₂O₂.", "The etchant's parts start together, and the cost of bringing them together from a dilute bath is left out."], "members": [{"member": "SiH₃–H", "note": "Associative. Its zero leaves out the coming together of F⁻ and NH₄⁺ from a dilute bath, whose free energy is −6 kJ/mol by ωB97M-V at 1 mol/L, from three waters round each.", "ωB97M-V": 99.1, "PBE0-D3(BJ)": 90.2, "r²SCAN-D4": 85.3, "LC-ωPBE-D3(BJ)": 105.3, "CCSD(T)": 106.0, "ωB97M-V in C-PCM": 90.1}, {"member": "SiH₂(GeH₃)–H", "note": "Associative. Its zero leaves out the coming together of F⁻ and NH₄⁺ from a dilute bath, whose free energy is −6 kJ/mol by ωB97M-V at 1 mol/L, from three waters round each.", "ωB97M-V": 106.9, "PBE0-D3(BJ)": 99.0, "r²SCAN-D4": 94.0, "LC-ωPBE-D3(BJ)": 112.8, "CCSD(T)": 116.2, "ωB97M-V in C-PCM": 101.5}, {"member": "SiH(GeH₃)₂–H", "note": "Associative. Its zero leaves out the coming together of F⁻ and NH₄⁺ from a dilute bath, whose free energy is −6 kJ/mol by ωB97M-V at 1 mol/L, from three waters round each.", "ωB97M-V": 110.6, "PBE0-D3(BJ)": 102.8, "r²SCAN-D4": 97.3, "LC-ωPBE-D3(BJ)": 116.6, "ωB97M-V in C-PCM": 104.7}, {"member": "Si(GeH₃)₃–H", "note": "Associative. Its zero leaves out the coming together of F⁻ and NH₄⁺ from a dilute bath, whose free energy is −6 kJ/mol by ωB97M-V at 1 mol/L, from three waters round each.", "ωB97M-V": 117.2, "PBE0-D3(BJ)": 111.0, "r²SCAN-D4": 103.2, "LC-ωPBE-D3(BJ)": 123.3, "ωB97M-V in C-PCM": 113.2}], "agreement": {"margin": 4.0, "all methods": {"on_each_member's_sign": {"agree": 4, "disagree": 0}, "on_each_pair's_order": {"agree": 5, "disagree": 0, "too_close_to_tell": 1}}, "PBE0-D3(BJ) against ωB97M-V": {"on_each_member's_sign": {"agree": 4, "disagree": 0}, "on_each_pair's_order": {"agree": 5, "disagree": 0, "too_close_to_tell": 1}, "mean_difference": -7.7, "mean_absolute_difference_as_percent_of_the_mean_size": 7.1, "mean_absolute_difference_in_changes_between_members_as_percent_of_their_mean_size": 14.1}, "r²SCAN-D4 against ωB97M-V": {"on_each_member's_sign": {"agree": 4, "disagree": 0}, "on_each_pair's_order": {"agree": 5, "disagree": 0, "too_close_to_tell": 1}, "mean_difference": -13.5, "mean_absolute_difference_as_percent_of_the_mean_size": 12.4, "mean_absolute_difference_in_changes_between_members_as_percent_of_their_mean_size": 6.6}, "LC-ωPBE-D3(BJ) against ωB97M-V": {"on_each_member's_sign": {"agree": 4, "disagree": 0}, "on_each_pair's_order": {"agree": 5, "disagree": 0, "too_close_to_tell": 1}, "mean_difference": 6.05, "mean_absolute_difference_as_percent_of_the_mean_size": 5.6, "mean_absolute_difference_in_changes_between_members_as_percent_of_their_mean_size": 1.7}, "ωB97M-V in C-PCM against ωB97M-V": {"on_each_member's_sign": {"agree": 4, "disagree": 0}, "on_each_pair's_order": {"agree": 5, "disagree": 0, "too_close_to_tell": 1}, "mean_difference": -6.07, "mean_absolute_difference_as_percent_of_the_mean_size": 5.6, "mean_absolute_difference_in_changes_between_members_as_percent_of_their_mean_size": 26.7}, "CCSD(T) against ωB97M-V": {"on_each_member's_sign": {"agree": 2, "disagree": 0}, "on_each_pair's_order": {"agree": 1, "disagree": 0}, "mean_difference": 8.1, "mean_absolute_difference_as_percent_of_the_mean_size": 7.9, "mean_absolute_difference_in_changes_between_members_as_percent_of_their_mean_size": 30.8}}}, {"quantity": "the path's highest free energy above the separate reactants at 25 °C, in kJ/mol", "methods_and_checks": ["Each cluster is a free molecule, whose name gives the bond that breaks after a dash, or as atoms 1 and 2 of its SMILES, and one step's rate isn't a film's etch rate. The functionals' values are def2-TZVPD single points by PySCF 2.15.1, in SMD water unless another continuum is named, on B3LYP-D4's structures, which a learned potential proposed, and with B3LYP-D4's vibrations. Any CCSD(T) is Psi4 1.11's DLPNO, with MP2's correction to the basis limit and ωB97M-V's solvation. The separate reactants are the cluster alone, and the etchant with its waters, each at 1 mol/L but for water, which is pure. Every method's barrier is along the path whose top is the lowest found by ωB97M-V, though it may start from a minimum beside that path, and every method's highest free energy is on that same path, which needn't be the lowest by the other methods. These calculations missed their check against measurements. ωB97M-V's barriers are 13 kJ/mol (17%) off on average for molecules in water, and order 49 of 53 clearly different pairs rightly, but its differences are about as far off as the measured ones are large. Against films' etch rates it's 27 kJ/mol (30%) off for Si, Ge and their compounds, and 44 (54%) too low for metals' oxides. It orders only 24 of 35 clear pairs of films rightly, and wrongly makes nitride faster than silica in dilute HF, and Ge slower than Si in H₂O₂.", "The etchant's parts start together, and the cost of bringing them together from a dilute bath is left out."], "members": [{"member": "SiH₃–H", "ωB97M-V": 99.1, "PBE0-D3(BJ)": 90.2, "r²SCAN-D4": 85.3, "LC-ωPBE-D3(BJ)": 105.3, "CCSD(T)": 106.0, "ωB97M-V in C-PCM": 90.1}, {"member": "SiH₂(GeH₃)–H", "ωB97M-V": 106.9, "PBE0-D3(BJ)": 99.0, "r²SCAN-D4": 94.0, "LC-ωPBE-D3(BJ)": 112.8, "CCSD(T)": 116.2, "ωB97M-V in C-PCM": 101.5}, {"member": "SiH(GeH₃)₂–H", "ωB97M-V": 110.6, "PBE0-D3(BJ)": 102.8, "r²SCAN-D4": 97.3, "LC-ωPBE-D3(BJ)": 116.6, "ωB97M-V in C-PCM": 104.7}, {"member": "Si(GeH₃)₃–H", "ωB97M-V": 117.2, "PBE0-D3(BJ)": 111.0, "r²SCAN-D4": 103.2, "LC-ωPBE-D3(BJ)": 123.3, "ωB97M-V in C-PCM": 113.2}], "agreement": {"margin": 4.0, "all methods": {"on_each_member's_sign": {"agree": 4, "disagree": 0}, "on_each_pair's_order": {"agree": 5, "disagree": 0, "too_close_to_tell": 1}}, "PBE0-D3(BJ) against ωB97M-V": {"on_each_member's_sign": {"agree": 4, "disagree": 0}, "on_each_pair's_order": {"agree": 5, "disagree": 0, "too_close_to_tell": 1}, "mean_difference": -7.7, "mean_absolute_difference_as_percent_of_the_mean_size": 7.1, "mean_absolute_difference_in_changes_between_members_as_percent_of_their_mean_size": 14.1}, "r²SCAN-D4 against ωB97M-V": {"on_each_member's_sign": {"agree": 4, "disagree": 0}, "on_each_pair's_order": {"agree": 5, "disagree": 0, "too_close_to_tell": 1}, "mean_difference": -13.5, "mean_absolute_difference_as_percent_of_the_mean_size": 12.4, "mean_absolute_difference_in_changes_between_members_as_percent_of_their_mean_size": 6.6}, "LC-ωPBE-D3(BJ) against ωB97M-V": {"on_each_member's_sign": {"agree": 4, "disagree": 0}, "on_each_pair's_order": {"agree": 5, "disagree": 0, "too_close_to_tell": 1}, "mean_difference": 6.05, "mean_absolute_difference_as_percent_of_the_mean_size": 5.6, "mean_absolute_difference_in_changes_between_members_as_percent_of_their_mean_size": 1.7}, "ωB97M-V in C-PCM against ωB97M-V": {"on_each_member's_sign": {"agree": 4, "disagree": 0}, "on_each_pair's_order": {"agree": 5, "disagree": 0, "too_close_to_tell": 1}, "mean_difference": -6.07, "mean_absolute_difference_as_percent_of_the_mean_size": 5.6, "mean_absolute_difference_in_changes_between_members_as_percent_of_their_mean_size": 26.7}, "CCSD(T) against ωB97M-V": {"on_each_member's_sign": {"agree": 2, "disagree": 0}, "on_each_pair's_order": {"agree": 1, "disagree": 0}, "mean_difference": 8.1, "mean_absolute_difference_as_percent_of_the_mean_size": 7.9, "mean_absolute_difference_in_changes_between_members_as_percent_of_their_mean_size": 30.8}}}]}